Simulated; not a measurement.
{"series": "Paramagnetic pairs with Nb on a site of Sn in rutile SnO₂, at the charge +1", "what_changes": "its partner (a small v is a vacancy)", "about": "These values are gathered from the members' own records, and the series may have further members that aren't given here. A pair of members is compared in the methods that have both. The methods disagree on it if two put it in opposite orders, each by more than any stated margin, and it's otherwise too close to tell if one is within that margin. Signs are counted likewise. A percentage is null where the mean size is within the margin. Agreement between methods doesn't show that they're right.", "quantities": [{"quantity": "the principal hyperfine coupling of ¹⁷O, for the shell and along the axis where it's largest in HSE06, in MHz", "methods_and_checks": ["These are calculated by DFT in VASP, in HSE06, a dielectric-dependent PBE0, r²SCAN and PBEsol, all at HSE06's static structure, with no spin–orbit coupling. Even in the hybrids, a small isotropic part can be off by tens of per cent or more for that reason, as each record's tests on radicals show. Each cell has one k-point. For the same spin density a coupling goes as 1/S. Against measured couplings, HSE06's median error in size was 7% for nuclei other than transition-metal guests' own, which passed our check, and 39% for those, which missed it: d³ and d⁵ ions were too small, and the d⁷ and d⁸ ions of Co, Ni and Cu too large."], "members": [{"member": "Al_Sn, S = 1/2", "HSE06": -311.0, "DD-PBE0": -310.0, "r²SCAN": -290.0, "PBEsol": -152.0}, {"member": "Ga_Sn, S = 1/2", "HSE06": -317.0, "DD-PBE0": -316.0, "r²SCAN": -302.0, "PBEsol": -151.0}, {"member": "In_Sn, S = 1/2", "HSE06": -314.0, "DD-PBE0": -313.0, "r²SCAN": -265.0, "PBEsol": -137.0}, {"member": "Zn_Sn, S = 1", "HSE06": -160.0, "DD-PBE0": -159.0, "r²SCAN": -173.0, "PBEsol": -95.3}], "agreement": {"margin": 1.0, "all methods": {"on_each_member's_sign": {"agree": 4, "disagree": 0}, "on_each_pair's_order": {"agree": 4, "disagree": 1, "too_close_to_tell": 1}}, "DD-PBE0 against HSE06": {"on_each_member's_sign": {"agree": 4, "disagree": 0}, "on_each_pair's_order": {"agree": 6, "disagree": 0}, "mean_difference": 1.0, "mean_absolute_difference_as_percent_of_the_mean_size": 0.4, "mean_absolute_difference_in_changes_between_members_as_percent_of_their_mean_size": 0.0}, "r²SCAN against HSE06": {"on_each_member's_sign": {"agree": 4, "disagree": 0}, "on_each_pair's_order": {"agree": 5, "disagree": 1}, "mean_difference": 18.0, "mean_absolute_difference_as_percent_of_the_mean_size": 8.9, "mean_absolute_difference_in_changes_between_members_as_percent_of_their_mean_size": 40.5}, "PBEsol against HSE06": {"on_each_member's_sign": {"agree": 4, "disagree": 0}, "on_each_pair's_order": {"agree": 4, "disagree": 1, "too_close_to_tell": 1}, "mean_difference": 142.0, "mean_absolute_difference_as_percent_of_the_mean_size": 51.4, "mean_absolute_difference_in_changes_between_members_as_percent_of_their_mean_size": 72.6}}}, {"quantity": "the principal hyperfine coupling of ¹¹⁹Sn, for the shell and along the axis where it's largest in HSE06, in MHz", "methods_and_checks": ["These are calculated by DFT in VASP, in HSE06, a dielectric-dependent PBE0, r²SCAN and PBEsol, all at HSE06's static structure, with no spin–orbit coupling. Even in the hybrids, a small isotropic part can be off by tens of per cent or more for that reason, as each record's tests on radicals show. Each cell has one k-point. For the same spin density a coupling goes as 1/S. Against measured couplings, HSE06's median error in size was 7% for nuclei other than transition-metal guests' own, which passed our check, and 39% for those, which missed it: d³ and d⁵ ions were too small, and the d⁷ and d⁸ ions of Co, Ni and Cu too large."], "members": [{"member": "Al_Sn, S = 1/2", "HSE06": 101.0, "DD-PBE0": 101.0, "r²SCAN": 113.0, "PBEsol": 124.0}, {"member": "Ga_Sn, S = 1/2", "HSE06": 115.0, "DD-PBE0": 115.0, "r²SCAN": 127.0, "PBEsol": 139.0}, {"member": "In_Sn, S = 1/2", "HSE06": 122.0, "DD-PBE0": 122.0, "r²SCAN": 136.0, "PBEsol": 131.0}, {"member": "Zn_Sn, S = 1", "HSE06": 74.9, "DD-PBE0": 74.7, "r²SCAN": 83.7, "PBEsol": 99.1}], "agreement": {"margin": 1.0, "all methods": {"on_each_member's_sign": {"agree": 4, "disagree": 0}, "on_each_pair's_order": {"agree": 5, "disagree": 1}}, "DD-PBE0 against HSE06": {"on_each_member's_sign": {"agree": 4, "disagree": 0}, "on_each_pair's_order": {"agree": 6, "disagree": 0}, "mean_difference": -0.05, "mean_absolute_difference_as_percent_of_the_mean_size": 0.0, "mean_absolute_difference_in_changes_between_members_as_percent_of_their_mean_size": 0.4}, "r²SCAN against HSE06": {"on_each_member's_sign": {"agree": 4, "disagree": 0}, "on_each_pair's_order": {"agree": 6, "disagree": 0}, "mean_difference": 11.7, "mean_absolute_difference_as_percent_of_the_mean_size": 11.3, "mean_absolute_difference_in_changes_between_members_as_percent_of_their_mean_size": 10.0}, "PBEsol against HSE06": {"on_each_member's_sign": {"agree": 4, "disagree": 0}, "on_each_pair's_order": {"agree": 5, "disagree": 1}, "mean_difference": 20.0, "mean_absolute_difference_as_percent_of_the_mean_size": 19.4, "mean_absolute_difference_in_changes_between_members_as_percent_of_their_mean_size": 30.0}}}]}